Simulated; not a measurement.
{"formula": "Ra3In2O5Br2", "space_group": "I4/mmm", "property": "Bader charges", "method": {"name": "r²SCAN, with Bader's analysis of the density", "program": "our DFT code", "known_error": "In our tests on over 100 crystals, our DFT code's and VASP's mean charges of an element differed by 0.01 e in the median, and by about 0.3 e at most, in perchlorates, where our DFT code's match a calculation with all the electrons."}, "notes": ["A Bader charge is not an oxidation state: in a salt it's usually smaller, and in an alloy it also counts how the atoms share the space.", "Our own script averages the atoms' charges, and gives any maximum of the density on a bond between two like atoms of a non-metal or metalloid to those atoms.", "The values leave out spin–orbit coupling.", "The remaining notes are on the crystal's structure and ground state.", "Nearly all the compounds of Ra from which the hull is built are copies of like elements' compounds, so a missing competing phase is likelier than usual.", "The gap of an oxide of Zn, Cd, In or tetravalent Sn in r²SCAN is often half the real one."], "structure": {"cell": {"a": 4.329, "c": 26.867}, "sites": [["Ra", "2a", 0, 0, 0], ["Ra", "4e", 0, 0, 0.1532], ["In", "4e", 0, 0, 0.423], ["O", "2b", 0, 0, 0.5], ["O", "8g", 0, 0.5, 0.0872], ["Br", "4e", 0, 0, 0.2958]], "relaxed_in": "r²SCAN", "starting_structure": "a guess, made by putting other elements into another crystal's structure, with its cell estimated from like compounds, by learned potentials and a fit to DFT's volumes"}, "values": {"mean_charges_e": {"Ra": 1.59, "In": 1.86, "O": -1.39, "Br": -0.78}, "mean_basin_volumes_Å3": {"Ra": 27.1, "In": 12.7, "O": 14.7, "Br": 35.7}}, "ground_state": {"method": "r²SCAN", "program": "our DFT code", "energy_above_hull_meV_per_atom": 1, "magnetic_order": "none"}, "run_times": {"this_property": ["Our DFT code, r²SCAN single point with Bader charges (12 atoms, 144 k-points): 35 s on 4 vCPUs (Intel Xeon)."]}}